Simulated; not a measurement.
{"material": "Pm-3m Na₃OCl(100) on P-3m1 CaCd₂P₂(0001)", "family": "junctions of semiconductors and insulators", "design": {"substrate": "CaCd2P2", "film": "Na3OCl", "fit": 1}, "method": "One abrupt interface between two stoichiometric slabs in vacuum, at 0 K, with the film strained to the substrate. Indices are on the axes of each space group's standard setting. Each crystal was relaxed beforehand in r²SCAN+rVV10 in VASP. The learned potential PET-MAD ranked its faces and endings, and with D3 chose the arrangement, and but for magnetic metals and some other magnets set the film's thinning and inner displacements and each slab's far face, which DFT holds as they are. r²SCAN+rVV10 in our DFT code (PAW, 480 eV, dipole correction) relaxed up to 6 Å on each side of the interface, and the same atoms of each slab alone, for up to three pairs of endings. The values are those of the pair with the highest work of separation less the cost of its two cuts, which is the potential's less what the bare slabs gain in DFT. Band edges are those of the unstrained bulk crystals in HSE06, plus any spin–orbit shift from r²SCAN in VASP, lined up by the atoms' potentials in each slab's middle, and followed to the interface along any field there.", "check_against_measurements": {"summary": "The valence offsets were compared with published measurements on 103 pairs, whatever face was measured, and the conduction offsets on 40, many of them derived from measured gaps. They were 0.91 and 0.93 eV off (root mean square). Half of the valence offsets were within 0.38 eV, but 19 missed by over 1 eV, and the worst by 3.9 eV. Sorted afterwards, those with a face that is said to be made neutral by a partly filled plane, or with a warning of a field, did no better than predicting no change, and those with a gap of over 6 eV were about 1.2 eV off. The work and the dipole are unchecked. About a fifth of the library was added after this comparison: most of its magnets, ordered alloys and semimetals, every crystal of over 24 atoms, and those with Pr, Nd or a noble gas.", "properties": {"valence offset": {"bar": "missed, with a mean error in a change of 0.92 eV, against a bar of 0.35 and 1.76 for predicting no change", "least_change_taken_as_resolved": "0.95 eV"}, "conduction offset": {"bar": "missed, with a mean error in a change of 0.70 eV, against a bar of 0.35 and 1.42 for predicting no change", "least_change_taken_as_resolved": "0.95 eV"}}}, "warnings": ["Nothing tests how far the two crystals would react in time, or whether this interface could be grown. Other faces, endings or oxygen contents can give very different values."], "substrate": {"formula": "CaCd2P2", "space_group": "P-3m1", "lattice_lengths_A": [4.277, 4.277, 7.011], "face": "(0001)", "cells_in_the_ending": 1, "outer_planes_before_relaxing": "Cd, P at 0.9 Å, Ca at 2.5 Å", "on_the_relaxed_bare_face": "each element's outermost atom lies at a depth of 0.0 Å for Cd, 0.6 Å for P and 2.3 Å for Ca", "hse06_gap_eV": 1.62, "r2scan_rvv10_gap_without_spin_orbit_coupling_eV": 1.33, "spin_orbit_coupling_included": true, "bare_ionisation_energy_eV": 4.38, "bare_electron_affinity_eV": 2.76}, "film": {"formula": "Na3OCl", "space_group": "Pm-3m", "lattice_lengths_A": [4.433, 4.433, 4.433], "face": "(100)", "cells_in_the_ending": 1, "outer_planes_before_relaxing": "Na₂O, NaCl at 2.2 Å", "on_the_relaxed_bare_face": "each element's outermost atom lies at a depth of 0.0 Å for Na, 0.3 Å for O and 2.6 Å for Cl", "note": "The lattice lengths are the unstrained crystal's, and the bare levels the strained film's.", "hse06_gap_eV": 3.66, "r2scan_rvv10_gap_without_spin_orbit_coupling_eV": 2.75, "spin_orbit_coupling_included": false, "bare_ionisation_energy_eV": 4.79, "bare_electron_affinity_eV": 1.13}, "fit": "5 cells of Na₃OCl(100) on 6 of CaCd₂P₂(0001), with [010] along [11-20], in 95.1 Å² and 245 atoms; the film is strained by +0.3% and −3.5% in the plane and +0.9% along its normal", "values": {"valence_offset_eV": -2.01, "conduction_offset_eV": 0.04, "work_of_separation_J_per_m2": 0.81, "shortest_distance_across_A": 2.29, "interface_dipole_eV": -1.59, "alignment": "between types I and II, as the two conduction edges are nearly level"}, "standard_errors": {}, "definitions": {"valence_offset_eV": "The film's valence edge less the substrate's.", "conduction_offset_eV": "The film's conduction edge less the substrate's.", "work_of_separation_J_per_m2": "The energy to part the interface into two relaxed slabs, with the film still strained.", "shortest_distance_across_A": "The shortest distance between an atom of the substrate and one of the film.", "interface_dipole_eV": "How far joining raises the film's levels against the substrate's, from where a common vacuum level puts them."}, "search": ["the learned potential PET-MAD, with D3's dispersion, relaxed 32 placings of 2 pairs of endings, and has a work of separation of 0.97 J/m² for this one", "CaCd₂P₂ ends, before relaxing and in one cell of its face, in Cd, P at 0.9 Å, Ca at 2.5 Å", "Na₃OCl ends, before relaxing and in one cell of its face, in Na₂O, NaCl at 2.2 Å"], "other_endings": ["in the same DFT with Na₃OCl ending in NaCl, Na₂O at 2.2 Å, which ranks 0.44 J/m² behind: valence offset −1.10 eV, conduction offset +0.94 eV, dipole −0.97 eV and work of separation 0.38 J/m², with a bare ionisation energy of 4.52 eV for Na₃OCl and Cl–Cd nearest across (its joined cell's furthest atom, of Na, moved 0.52 Å)"], "bonding": "shortest distance across 2.29 Å (O–Cd, the film's atom first); contacts within 1.17 times their covalent radii and 0.7 Å of both atoms' shortest: O–Cd 5.3 per nm² at 2.29–2.36 Å, Na–Cd 12.6 per nm² at 2.74–3.33 Å, Na–P 5.3 per nm² at 2.97–3.14 Å", "structure": {"cell_A": [[4.277, 0.0, 0.0], [0.0, 22.226, 0.0], [0.0, 0.0, 61.44]], "symbols": "Cd P Ca P Cd Cd P Ca P Cd Cd P Ca P Cd Cd P Ca P Cd Cd P Ca P Cd Cd P Ca P Cd Cd P Ca P Cd Cd P Ca P Cd Cd P Ca P Cd Cd P Ca P Cd Cd P Ca P Cd Cd P Ca P Cd Cd P Ca P Cd Cd P Ca P Cd Cd P Ca P Cd Cd P Ca P Cd Cd P Ca P Cd Cd P Ca P Cd Cd P Ca P Cd Cd P Ca P Cd Cd P Ca P Cd Cd P Ca P Cd Cd P Ca P Cd Cd P Ca P Cd Na Cl Na Na O Na Cl Na Na O Na Cl Na Na O Na Cl Na Na O Na Cl Na Na O Na Cl Na Na O Na Cl Na Na O Na Cl Na Na O Na Cl Na Na O Na Cl Na Na O Na Cl Na Na O Na Cl Na Na O Na Cl Na Na O Na Cl Na Na O Na Cl Na Na O Na Cl Na Na O Na Cl Na Na O Na Cl Na Na O Na Cl Na Na O Na Cl Na Na O Na Cl Na Na O Na Cl Na Na O Na Cl Na Na O Na Cl Na Na O Na Cl Na Na O", "substrate_atoms": 120, "positions_from_the_learned_potential_A": [[2.14, 1.24, 6.7], [4.27, 2.47, 7.24], [0.0, 0.0, 9.02], [2.14, 1.24, 10.68], [-0.0, 2.47, 11.52], [2.14, 1.23, 13.45], [-0.0, 2.47, 14.31], [0.0, 0.0, 15.99], [2.14, 1.23, 17.67], [-0.0, 2.47, 18.53], [2.14, 1.23, 20.46], [-0.0, 2.47, 21.32], [0.0, 0.0, 23.0], [2.14, 1.23, 24.68], [-0.0, 2.47, 25.54], [2.14, 1.23, 27.47], [0.0, 2.47, 28.34], [0.01, 22.18, 30.09], [2.01, 1.12, 31.87], [4.07, 2.5, 32.49], [4.27, 4.94, 6.7], [2.13, 6.18, 7.24], [2.14, 3.71, 9.02], [0.0, 4.94, 10.68], [2.14, 6.17, 11.52], [4.28, 4.94, 13.45], [2.14, 6.17, 14.31], [2.14, 3.7, 15.99], [4.28, 4.94, 17.67], [2.14, 6.17, 18.53], [4.28, 4.94, 20.46], [2.14, 6.17, 21.32], [2.14, 3.7, 23.0], [4.28, 4.94, 24.68], [2.14, 6.17, 25.54], [4.28, 4.94, 27.47], [2.15, 6.18, 28.34], [2.15, 3.68, 30.06], [0.27, 4.99, 31.83], [2.49, 6.32, 32.53], [2.14, 8.65, 6.7], [4.27, 9.88, 7.24], [0.0, 7.41, 9.02], [2.14, 8.64, 10.68], [-0.0, 9.88, 11.52], [2.14, 8.64, 13.45], [-0.0, 9.88, 14.31], [4.28, 7.41, 15.99], [2.14, 8.64, 17.67], [-0.0, 9.88, 18.53], [2.14, 8.64, 20.46], [-0.0, 9.88, 21.32], [4.28, 7.41, 23.0], [2.14, 8.64, 24.68], [-0.0, 9.88, 25.54], [2.14, 8.64, 27.47], [4.26, 9.86, 28.31], [0.07, 7.4, 30.05], [1.87, 8.79, 31.91], [3.96, 10.08, 32.57], [4.27, 12.35, 6.7], [2.13, 13.58, 7.24], [2.14, 11.12, 9.02], [0.0, 12.35, 10.68], [2.14, 13.58, 11.52], [4.28, 12.35, 13.45], [2.14, 13.58, 14.31], [2.14, 11.11, 15.99], [4.28, 12.35, 17.67], [2.14, 13.58, 18.53], [4.28, 12.35, 20.46], [2.14, 13.58, 21.32], [2.14, 11.11, 23.0], [4.28, 12.35, 24.68], [2.14, 13.58, 25.54], [4.28, 12.35, 27.47], [2.13, 13.56, 28.29], [2.07, 11.01, 29.93], [4.26, 12.42, 31.58], [2.11, 13.66, 31.82], [2.14, 16.05, 6.7], [4.27, 17.29, 7.24], [0.0, 14.82, 9.02], [2.14, 16.05, 10.68], [4.28, 17.29, 11.52], [2.14, 16.05, 13.45], [4.28, 17.29, 14.31], [4.28, 14.82, 15.99], [2.14, 16.05, 17.67], [4.28, 17.29, 18.53], [2.14, 16.05, 20.46], [4.28, 17.29, 21.32], [4.28, 14.82, 23.0], [2.14, 16.05, 24.68], [4.28, 17.29, 25.54], [2.14, 16.05, 27.47], [0.01, 17.31, 28.25], [4.24, 14.92, 29.79], [2.0, 16.08, 31.48], [4.12, 17.05, 32.5], [4.27, 19.76, 6.7], [2.13, 20.99, 7.24], [2.14, 18.52, 9.02], [0.0, 19.76, 10.68], [2.14, 20.99, 11.52], [-0.0, 19.76, 13.45], [2.14, 20.99, 14.31], [2.14, 18.52, 15.99], [-0.0, 19.76, 17.67], [2.14, 20.99, 18.53], [-0.0, 19.76, 20.46], [2.14, 20.99, 21.32], [2.14, 18.52, 23.0], [-0.0, 19.76, 24.68], [2.14, 20.99, 25.54], [-0.0, 19.76, 27.47], [2.14, 21.0, 28.32], [2.22, 18.54, 29.98], [0.22, 19.55, 31.78], [2.42, 20.8, 32.52], [3.37, 2.51, 54.74], [1.22, 4.73, 54.65], [1.23, 2.51, 52.54], [3.36, 4.73, 52.54], [3.37, 2.51, 52.55], [3.36, 2.5, 50.32], [1.23, 4.73, 50.32], [1.23, 2.5, 48.09], [3.37, 4.73, 48.09], [3.37, 2.5, 48.09], [3.37, 2.5, 45.86], [1.23, 4.73, 45.86], [1.23, 2.5, 43.62], [3.37, 4.73, 43.62], [3.37, 2.5, 43.62], [3.37, 2.5, 41.39], [1.23, 4.73, 41.39], [1.23, 2.5, 39.15], [3.37, 4.73, 39.15], [3.37, 2.5, 39.15], [3.56, 2.52, 36.96], [1.21, 4.65, 37.07], [1.61, 2.58, 34.69], [3.78, 4.76, 34.71], [3.74, 2.57, 34.74], [3.37, 20.29, 54.74], [1.22, 0.29, 54.65], [1.23, 20.29, 52.54], [3.36, 0.28, 52.54], [3.37, 20.29, 52.55], [3.36, 20.28, 50.32], [1.23, 0.29, 50.32], [1.23, 20.29, 48.09], [3.37, 0.28, 48.09], [3.37, 20.29, 48.09], [3.37, 20.29, 45.86], [1.23, 0.28, 45.86], [1.23, 20.29, 43.62], [3.37, 0.28, 43.62], [3.37, 20.29, 43.62], [3.37, 20.29, 41.39], [1.23, 0.28, 41.39], [1.23, 20.29, 39.15], [3.37, 0.28, 39.15], [3.37, 20.29, 39.15], [3.08, 20.49, 36.97], [1.16, 0.35, 37.01], [0.72, 20.18, 34.68], [3.41, 0.4, 34.64], [2.86, 20.48, 34.76], [3.37, 15.84, 54.74], [1.22, 18.07, 54.65], [1.23, 15.85, 52.54], [3.36, 18.07, 52.54], [3.37, 15.84, 52.55], [3.36, 15.83, 50.32], [1.23, 18.07, 50.32], [1.23, 15.84, 48.09], [3.37, 18.06, 48.09], [3.37, 15.84, 48.09], [3.37, 15.84, 45.86], [1.23, 18.06, 45.86], [1.23, 15.84, 43.62], [3.37, 18.06, 43.62], [3.37, 15.84, 43.62], [3.37, 15.84, 41.39], [1.23, 18.06, 41.39], [1.23, 15.84, 39.15], [3.37, 18.06, 39.15], [3.37, 15.84, 39.15], [3.64, 15.88, 36.85], [1.15, 18.18, 37.0], [1.65, 15.72, 34.38], [2.99, 18.24, 34.9], [3.79, 16.13, 34.61], [3.37, 11.4, 54.74], [1.22, 13.62, 54.65], [1.23, 11.4, 52.54], [3.36, 13.62, 52.54], [3.37, 11.4, 52.55], [3.36, 11.39, 50.32], [1.23, 13.62, 50.32], [1.23, 11.4, 48.09], [3.37, 13.62, 48.09], [3.37, 11.4, 48.09], [3.37, 11.4, 45.86], [1.23, 13.62, 45.86], [1.23, 11.4, 43.62], [3.37, 13.62, 43.62], [3.37, 11.4, 43.62], [3.37, 11.4, 41.39], [1.23, 13.62, 41.39], [1.23, 11.4, 39.15], [3.37, 13.62, 39.15], [3.37, 11.4, 39.15], [3.58, 11.39, 36.87], [1.47, 13.64, 36.57], [1.56, 11.42, 34.24], [3.84, 13.53, 34.43], [3.68, 11.06, 34.67], [3.37, 6.95, 54.74], [1.22, 9.18, 54.65], [1.23, 6.96, 52.54], [3.36, 9.18, 52.54], [3.37, 6.95, 52.55], [3.36, 6.94, 50.32], [1.23, 9.18, 50.32], [1.23, 6.95, 48.09], [3.37, 9.17, 48.09], [3.37, 6.95, 48.09], [3.37, 6.95, 45.86], [1.23, 9.17, 45.86], [1.23, 6.95, 43.62], [3.37, 9.17, 43.62], [3.37, 6.95, 43.62], [3.37, 6.95, 41.39], [1.23, 9.17, 41.39], [1.23, 6.95, 39.15], [3.37, 9.17, 39.15], [3.37, 6.95, 39.15], [3.14, 6.73, 36.95], [1.08, 9.05, 37.05], [0.78, 7.31, 34.43], [2.94, 9.02, 35.1], [2.93, 6.81, 34.74]], "relaxed_positions_A": [[2.14, 1.24, 6.7], [4.27, 2.47, 7.24], [0.0, 0.0, 9.02], [2.14, 1.24, 10.68], [0.0, 2.47, 11.52], [2.14, 1.23, 13.45], [0.0, 2.47, 14.31], [0.0, 0.0, 15.99], [2.14, 1.23, 17.67], [0.0, 2.47, 18.53], [2.14, 1.23, 20.46], [0.0, 2.47, 21.32], [0.0, 0.0, 23.0], [2.14, 1.23, 24.68], [0.0, 2.47, 25.54], [2.14, 1.23, 27.47], [0.01, 2.47, 28.35], [0.01, 22.19, 30.1], [2.01, 1.12, 31.88], [4.07, 2.49, 32.51], [4.27, 4.94, 6.7], [2.13, 6.18, 7.24], [2.14, 3.71, 9.02], [0.0, 4.94, 10.68], [2.14, 6.17, 11.52], [4.28, 4.94, 13.45], [2.14, 6.17, 14.31], [2.14, 3.7, 15.99], [4.28, 4.94, 17.67], [2.14, 6.17, 18.53], [4.28, 4.94, 20.46], [2.14, 6.17, 21.32], [2.14, 3.7, 23.0], [4.28, 4.94, 24.68], [2.14, 6.17, 25.54], [4.28, 4.94, 27.47], [2.15, 6.18, 28.35], [2.16, 3.68, 30.07], [0.26, 4.99, 31.85], [2.49, 6.31, 32.55], [2.14, 8.65, 6.7], [4.27, 9.88, 7.24], [0.0, 7.41, 9.02], [2.14, 8.64, 10.68], [0.0, 9.88, 11.52], [2.14, 8.64, 13.45], [0.0, 9.88, 14.31], [4.28, 7.41, 15.99], [2.14, 8.64, 17.67], [0.0, 9.88, 18.53], [2.14, 8.64, 20.46], [0.0, 9.88, 21.32], [4.28, 7.41, 23.0], [2.14, 8.64, 24.68], [0.0, 9.88, 25.54], [2.14, 8.64, 27.47], [4.26, 9.86, 28.32], [0.06, 7.4, 30.05], [1.88, 8.79, 31.92], [3.96, 10.09, 32.57], [4.27, 12.35, 6.7], [2.13, 13.58, 7.24], [2.14, 11.12, 9.02], [0.0, 12.35, 10.68], [2.14, 13.58, 11.52], [4.28, 12.35, 13.45], [2.14, 13.58, 14.31], [2.14, 11.11, 15.99], [4.28, 12.35, 17.67], [2.14, 13.58, 18.53], [4.28, 12.35, 20.46], [2.14, 13.58, 21.32], [2.14, 11.11, 23.0], [4.28, 12.35, 24.68], [2.14, 13.58, 25.54], [4.28, 12.35, 27.47], [2.13, 13.56, 28.29], [2.08, 11.02, 29.93], [4.26, 12.42, 31.57], [2.12, 13.65, 31.85], [2.14, 16.05, 6.7], [4.27, 17.29, 7.24], [0.0, 14.82, 9.02], [2.14, 16.05, 10.68], [4.28, 17.29, 11.52], [2.14, 16.05, 13.45], [4.28, 17.29, 14.31], [4.28, 14.82, 15.99], [2.14, 16.05, 17.67], [4.28, 17.29, 18.53], [2.14, 16.05, 20.46], [4.28, 17.29, 21.32], [4.28, 14.82, 23.0], [2.14, 16.05, 24.68], [4.28, 17.29, 25.54], [2.14, 16.05, 27.47], [0.01, 17.3, 28.26], [4.24, 14.91, 29.8], [2.01, 16.07, 31.49], [4.12, 17.04, 32.51], [4.27, 19.76, 6.7], [2.13, 20.99, 7.24], [2.14, 18.52, 9.02], [0.0, 19.76, 10.68], [2.14, 20.99, 11.52], [0.0, 19.76, 13.45], [2.14, 20.99, 14.31], [2.14, 18.52, 15.99], [0.0, 19.76, 17.67], [2.14, 20.99, 18.53], [0.0, 19.76, 20.46], [2.14, 20.99, 21.32], [2.14, 18.52, 23.0], [0.0, 19.76, 24.68], [2.14, 20.99, 25.54], [0.0, 19.76, 27.47], [2.14, 20.99, 28.33], [2.21, 18.54, 29.98], [0.21, 19.55, 31.79], [2.42, 20.8, 32.54], [3.36, 2.51, 54.8], [1.21, 4.73, 54.71], [1.22, 2.52, 52.59], [3.35, 4.73, 52.59], [3.36, 2.51, 52.6], [3.35, 2.5, 50.37], [1.22, 4.74, 50.37], [1.22, 2.51, 48.15], [3.36, 4.73, 48.15], [3.36, 2.51, 48.15], [3.36, 2.51, 45.91], [1.22, 4.73, 45.91], [1.22, 2.51, 43.68], [3.36, 4.73, 43.68], [3.36, 2.51, 43.68], [3.36, 2.51, 41.44], [1.22, 4.73, 41.44], [1.22, 2.51, 39.21], [3.36, 4.73, 39.21], [3.36, 2.51, 39.21], [3.55, 2.52, 37.0], [1.2, 4.67, 37.11], [1.6, 2.59, 34.71], [3.77, 4.76, 34.76], [3.74, 2.57, 34.78], [3.36, 20.29, 54.8], [1.21, 0.29, 54.71], [1.22, 20.3, 52.59], [3.35, 0.29, 52.59], [3.36, 20.29, 52.6], [3.35, 20.28, 50.37], [1.22, 0.29, 50.37], [1.22, 20.29, 48.15], [3.36, 0.29, 48.15], [3.36, 20.29, 48.15], [3.36, 20.29, 45.91], [1.22, 0.29, 45.91], [1.22, 20.29, 43.68], [3.36, 0.29, 43.68], [3.36, 20.29, 43.68], [3.36, 20.29, 41.44], [1.22, 0.29, 41.44], [1.22, 20.29, 39.21], [3.36, 0.29, 39.21], [3.36, 20.29, 39.21], [3.09, 20.5, 37.01], [1.15, 0.34, 37.06], [0.73, 20.19, 34.71], [3.42, 0.39, 34.67], [2.86, 20.47, 34.8], [3.36, 15.84, 54.8], [1.21, 18.07, 54.71], [1.22, 15.85, 52.59], [3.35, 18.07, 52.59], [3.36, 15.85, 52.6], [3.35, 15.84, 50.37], [1.22, 18.07, 50.37], [1.22, 15.84, 48.15], [3.36, 18.07, 48.15], [3.36, 15.84, 48.15], [3.36, 15.84, 45.91], [1.22, 18.07, 45.91], [1.22, 15.84, 43.68], [3.36, 18.07, 43.68], [3.36, 15.84, 43.68], [3.36, 15.84, 41.44], [1.22, 18.07, 41.44], [1.22, 15.84, 39.21], [3.36, 18.07, 39.21], [3.36, 15.84, 39.21], [3.62, 15.89, 36.89], [1.17, 18.15, 37.04], [1.63, 15.72, 34.42], [3.0, 18.23, 34.91], [3.78, 16.11, 34.63], [3.36, 11.4, 54.8], [1.21, 13.63, 54.71], [1.22, 11.41, 52.59], [3.35, 13.62, 52.59], [3.36, 11.4, 52.6], [3.35, 11.39, 50.37], [1.22, 13.63, 50.37], [1.22, 11.4, 48.15], [3.36, 13.62, 48.15], [3.36, 11.4, 48.15], [3.36, 11.4, 45.91], [1.22, 13.62, 45.91], [1.22, 11.4, 43.68], [3.36, 13.62, 43.68], [3.36, 11.4, 43.68], [3.36, 11.4, 41.44], [1.22, 13.62, 41.44], [1.22, 11.4, 39.21], [3.36, 13.62, 39.21], [3.36, 11.4, 39.21], [3.57, 11.39, 36.9], [1.49, 13.64, 36.63], [1.54, 11.41, 34.25], [3.82, 13.54, 34.47], [3.67, 11.1, 34.69], [3.36, 6.95, 54.8], [1.21, 9.18, 54.71], [1.22, 6.96, 52.59], [3.35, 9.18, 52.59], [3.36, 6.96, 52.6], [3.35, 6.95, 50.37], [1.22, 9.18, 50.37], [1.22, 6.95, 48.15], [3.36, 9.18, 48.15], [3.36, 6.95, 48.15], [3.36, 6.95, 45.91], [1.22, 9.18, 45.91], [1.22, 6.95, 43.68], [3.36, 9.18, 43.68], [3.36, 6.95, 43.68], [3.36, 6.95, 41.44], [1.22, 9.18, 41.44], [1.22, 6.95, 39.21], [3.36, 9.18, 39.21], [3.36, 6.95, 39.21], [3.14, 6.73, 36.99], [1.1, 9.08, 37.09], [0.78, 7.31, 34.44], [2.96, 9.03, 35.11], [2.93, 6.81, 34.77]], "largest_force_eV_per_A": 0.029}, "run_times": ["structure search with the learned potential PET-MAD and D3 (245 atoms): 507 s on 16 vCPUs (AMD EPYC).", "r²SCAN+rVV10 potentials and edges of a bulk crystal in our DFT code, 2 runs (5 atoms): 4 to 6 s each on 16 vCPUs (AMD EPYC).", "HSE06 band edges of a bulk crystal in our DFT code, 2 runs (5 atoms): 7 to 10 s each on 16 vCPUs (AMD EPYC).", "r²SCAN+rVV10 relaxation of a slab in our DFT code, 2 runs (245 atoms): 580 to 815 s each on 60 vCPUs (AMD EPYC, Intel Xeon).", "r²SCAN+rVV10 single point of a slab in our DFT code, 2 runs (245 atoms): 263 to 543 s each on 60 vCPUs (AMD EPYC, Intel Xeon).", "r²SCAN+rVV10 relaxation of a slab in our DFT code, 3 runs (120 to 125 atoms): 70 to 384 s each on 16 vCPUs (Intel Xeon).", "r²SCAN+rVV10 single point of a slab in our DFT code, 3 runs (120 to 125 atoms): 111 to 221 s each on 16 vCPUs (Intel Xeon)."]}